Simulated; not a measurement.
{"formula": "NaMgAsO4", "space_group": "Pnma", "property": "effective masses", "method": {"name": "r²SCAN without spin–orbit coupling or phonons, as the bare bands' conductivity masses, averaged over each edge's carriers at 300 K", "program": "The DFT code and BoltzTraP2 26.3.1", "known_error": "We have no test on bands as narrow as its holes', whose masses depend strongly on the functional, and whose real carriers often hop as small polarons, while in our tests the electrons' masses of 12 semiconductors were 8% off HSE06's."}, "notes": ["A carrier's mass is the harmonic mean over directions.", "The distance to the next band is the least at one k-point, among the states within 0.1 eV of the edge.", "Coordinates of k are in the reciprocal axes of the conventional cell.", "The remaining notes are on the crystal's structure and ground state.", "The gap in r²SCAN is typically 20 to 30% too narrow, by our tests."], "structure": {"cell": {"a": 10.582, "b": 6.193, "c": 5.097}, "sites": [["Na", "4a", 0, 0, 0], ["Mg", "4c", 0.2211, 0.25, 0.4954], ["As", "4c", 0.3945, 0.25, 0.9451], ["O", "4c", 0.0459, 0.25, 0.6617], ["O", "4c", 0.3858, 0.25, 0.2728], ["O", "8d", 0.1796, 0.5397, 0.2935]], "relaxed_in": "r²SCAN", "starting_structure": "a guess, made by putting other elements into another crystal's structure, and relaxing or resizing it with learned potentials"}, "values": {"electron_mass_mₑ": 0.45, "electron_masses_by_direction_mₑ": {"along c": 0.43, "along a": 0.47, "along b": 0.47}, "electron_density_of_states_mass_mₑ": 0.45, "effective_density_of_conduction_states_at_300_K_per_cm3": 7.5e+18, "conduction_bottom_at": "Γ", "distance_to_the_next_conduction_band_eV": 1.24, "hole_mass_mₑ": 6.3, "hole_masses_by_direction_mₑ": {"along b": 2.6, "along a": 16, "along c": 40}, "hole_density_of_states_mass_mₑ": 13, "effective_density_of_valence_states_at_300_K_per_cm3": 1.2e+21, "valence_top_at": "near k = (0, 0, 0.3)", "distance_to_the_next_valence_band_eV": 0.0}, "ground_state": {"method": "r²SCAN", "program": "dft", "energy_above_hull_meV_per_atom": 0, "magnetic_order": "none"}, "notes_on_the_results": {"notes": ["The valence band comes within 0.02 eV of its top at Γ too."]}, "run_times": {"this_property": ["r²SCAN single point with band energies, 6 runs (28 atoms, 36 k-points): from 13 s (bands at 36 k-points) to 40 s (bands at 214 k-points) on 16 vCPUs (Intel Xeon), summing to 2.8 min.", "BoltzTraP2, band interpolation and Boltzmann transport (28 atoms, 9 bands, 440 irreducible k-points): 13 s on 4 vCPUs (AMD EPYC).", "Together these used 46 vCPU-minutes."]}}